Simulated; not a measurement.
{"series": "Thermal ALD on Ni(111) from Ni(CH2CHCH2)2", "what_changes": "the co-reactant", "about": "These values are gathered from the members' own records, and the series may have further members that aren't given here. A pair of members is compared in the methods that have both. The methods disagree on it if two put it in opposite orders, each by more than any stated margin, and it's otherwise too close to tell if one is within that margin. Signs are counted likewise. A percentage is null where the mean size is within the margin. Agreement between methods doesn't show that they're right.", "quantities": [{"quantity": "the lowest temperature at which the film grows, limited or not, in K", "methods_and_checks": ["Our own mean-field simulations of thermal ALD on one face of the film, every 25 °C from 50 to 650 °C, with rate constants from plane-wave DFT: rev-vdW-DF2's structures and vibrations, and each functional's single points. Doses are 10 Pa of the precursor for 2 s and 100 Pa of each co-reactant for 10 s. optB88-vdW is close kin to rev-vdW-DF2, and RPBE has no dispersion, which can give a molecule a false barrier to landing. The model has only the film's own surface and buries free carbon only where a quantity says so, so it can miss the decomposition that ends a real window. It assumes that by-products never return, so that an uphill cycle can run, that a dose of Si or B limits itself, and that just one layer of a compound film can react in a cycle, and mixes freely. It also assumes that H and a co-reactant's own species don't crowd the precursor's, though in DFT's layers they do. Many windows rest on that, so a note gives rev-vdW-DF2's value with shared crowding where it differs. Each cycle has its own list of steps, whose choice can change a carbon-bearing precursor's growth hundreds of times, and decide whether there is any. A full layer can jam, since a step's products need their whole size in it, which can give a false lack of growth. Growth can be very sensitive to those sizes: making one residue 7% smaller cut one cycle's a hundredfold, and giving fragments that differ only in H their own sizes, in place of one, moved some onsets by over 200 K, in several functionals alike. Growth counts as the film's where it's near its composition, the precursor doesn't go on depositing with its residues, and no one foreign solid stays favoured, with over one atom a nm² of its foreign elements on the face, through all the doses (in unlimited growth, the precursor's) of the last cycle, or of most of the last ones where they swing. One usually is after some dose, so a real film may be impure. Growth doesn't count as self-limited where a longer dose of the precursor, or of a co-reactant with Al or Zn, was found to raise the deposit steeply, to several layers. All four functionals put every checked deposition from a halide, a carbonyl or RuO4 too far uphill, by about half of its enthalpy's mean size, so a lack of growth, or etching, may be false even where they agree. This model missed our pass mark against published processes (70% of each outcome right, and temperatures within 50 K, better than guessing their median and 75% in order). So did an earlier version, whose cases guided its changes. It ran at its own doses, on flat faces, and is fitted to no case, but wasn't built blind to any. Growth counted, self-limited or not, at any temperature that the paper tried, unless one foreign solid stayed favoured. The figures are rev-vdW-DF2's. Its new cases are too few for a pass. Of 6 processes that grew the metal, it grew it in 3, but all of those are just old cases with one more dose. In 6 that grew an oxide or a nitride, it grew no metal, but nothing else either. For 7 precursors, its temperatures of decomposition were a mean 219 K from the published ones (42% of the absolute temperature; +162 K with its sign), or 120 K (23%; +40 K) if their carbon can become graphite, against 85 K for guessing their median. Many of the published ones are only upper bounds, and one is disputed. On the old cases, which are no test of the changes, it grew the metal in 19 of the 24 that did (RPBE in 4, and rev-vdW-DF2 in 2 if every adsorbate crowds every other), and wrongly in 3 of the 11 that didn't. It was off by 78 K (16%; +58 K) in 18 lowest reported temperatures of growth, against 47 K for guessing, and by 267 K (50%; +255 K) in 8 of decomposition, or 126 K (24%; +37 K) with graphite, against 86 K. Temperatures outside 50 to 650 °C count as those ends, and without graphite 9 of the 15 precursors didn't decompose below 650 °C. Most of the processes that grew the metal burn the ligands of Ru, Rh or Ir, and none confirms the model's growth from a chloride, or of a silicide or an aluminide. The model also missed our pass mark on published processes for Co, Cu, Ni, Pt, W and four nitrides, with no silicide or aluminide among them. They were listed beforehand, but the model was then changed after runs on closely related cycles, and a few weren't calculated. In rev-vdW-DF2 it grew the metal in 13 of 15 that did (7 if every adsorbate crowds every other, and 4 in RPBE), though two of those were only a Cu precursor's own decomposition. The count stayed at 13 until more of nitrogen's steps were added, which made it 14, but that came after these results had been seen, so the gain is no test. It grew the metal in just 2 of 12 more that had been set aside as poorer tests. It grew a conducting nitride in 2 of 10 that did, and only from 450 °C. Of 28 that gave an oxide, another nitride or nothing, it wrongly grew the conductor in 11 (4 with that crowding), and nothing in 14. With O₂ or O₃ as the only co-reactant, all 12 processes of Co, Cu, Ni and W really gave oxides, but it gave the metal in 7. It was off by a mean 122 K (23% of the absolute temperature; +89 K with its sign) in 11 lowest reported temperatures of growth, most of all on the nitrides, against 79 K for guessing their median. In 11 temperatures of decomposition, many only bounds and none on Cu or Ni, it was off by 264 K (51%; +264 K), or 135 K (26%; +84 K) with graphite, against 66 K. Those figures count as 650 °C the 2 that didn't grow below that, and the 7 that didn't decompose (1 with graphite)."], "members": [{"member": "(CH3)2NNH2", "note": "None up to 923 K in rev-vdW-DF2, r²SCAN+rVV10, optB88-vdW and RPBE. The cycles already deposit from 498 K in rev-vdW-DF2 (solid C), 573 K in r²SCAN+rVV10 (solid C) and 473 K in optB88-vdW (solid C), and only the favouring of that solid keeps this from counting. How much of it would form wasn't calculated. The precursor's carbon has no sink in the model's main runs, so any that stays shuts the face, and limits the growth by assumption. A lack of deposition by the precursor alone, or a window's upper end, is therefore no sign that it's stable. In the other limit, if its carbon can also become graphite with no barrier, which may be too easy, the precursor alone first goes on depositing at 150 °C in rev-vdW-DF2. Only bare C atoms and chains become graphite, so any other fragments can jam the face, and delay that by over 100 K."}, {"member": "(CH3)3CNH2", "note": "None up to 923 K in rev-vdW-DF2, r²SCAN+rVV10, optB88-vdW and RPBE. The cycles already deposit from 573 K in rev-vdW-DF2 (solid C), 573 K in r²SCAN+rVV10 (solid C) and 648 K in optB88-vdW (solid C), and only the favouring of that solid keeps this from counting. How much of it would form wasn't calculated. The precursor's carbon has no sink in the model's main runs, so any that stays shuts the face, and limits the growth by assumption. A lack of deposition by the precursor alone, or a window's upper end, is therefore no sign that it's stable. In the other limit, if its carbon can also become graphite with no barrier, which may be too easy, the precursor alone first goes on depositing at 150 °C in rev-vdW-DF2. Only bare C atoms and chains become graphite, so any other fragments can jam the face, and delay that by over 100 K."}, {"member": "CH3CH(CH3)OH", "note": "None up to 923 K in rev-vdW-DF2, r²SCAN+rVV10, optB88-vdW and RPBE. The cycles already deposit from 498 K in rev-vdW-DF2 (solid C), 598 K in r²SCAN+rVV10 (solid C) and 473 K in optB88-vdW (solid C), and only the favouring of that solid keeps this from counting. How much of it would form wasn't calculated. With no Hubbard U, rev-vdW-DF2 forms NiO from its elements with a static energy of -1.50 eV, 40% less in size than r²SCAN+rVV10's -2.51, so it may miss an oxide. The precursor's carbon has no sink in the model's main runs, so any that stays shuts the face, and limits the growth by assumption. A lack of deposition by the precursor alone, or a window's upper end, is therefore no sign that it's stable. In the other limit, if its carbon can also become graphite with no barrier, which may be too easy, the precursor alone first goes on depositing at 150 °C in rev-vdW-DF2. Only bare C atoms and chains become graphite, so any other fragments can jam the face, and delay that by over 100 K."}, {"member": "CH3CH2I and then H2", "note": "With shared crowding, 448 K. The cycles already deposit from 398 K in rev-vdW-DF2 (solid C) and 398 K in r²SCAN+rVV10 (solid C), and only the favouring of that solid keeps this from counting. How much of it would form wasn't calculated. At 200 °C rev-vdW-DF2 favours solid C after Ni(CH2CHCH2)2, by 1.19 eV an atom; and C after CH3CH2I, by 1.13 eV an atom. The model keeps such atoms on top, for another dose to remove, so a real film may be less pure, or that solid. The precursor's carbon has no sink in the model's main runs, so any that stays shuts the face, and limits the growth by assumption. A lack of deposition by the precursor alone, or a window's upper end, is therefore no sign that it's stable. In the other limit, if its carbon can also become graphite with no barrier, which may be too easy, the precursor alone first goes on depositing at 150 °C in rev-vdW-DF2. Only bare C atoms and chains become graphite, so any other fragments can jam the face, and delay that by over 100 K.", "rev-vdW-DF2": 423.0, "r²SCAN+rVV10": 448.0, "optB88-vdW": 423.0, "RPBE": 898.0}, {"member": "CH3CH2OH", "note": "None up to 923 K in rev-vdW-DF2, r²SCAN+rVV10, optB88-vdW and RPBE. The cycles already deposit from 498 K in rev-vdW-DF2 (solid C), 598 K in r²SCAN+rVV10 (solid C) and 473 K in optB88-vdW (solid C), and only the favouring of that solid keeps this from counting. How much of it would form wasn't calculated. With no Hubbard U, rev-vdW-DF2 forms NiO from its elements with a static energy of -1.50 eV, 40% less in size than r²SCAN+rVV10's -2.51, so it may miss an oxide. The precursor's carbon has no sink in the model's main runs, so any that stays shuts the face, and limits the growth by assumption. A lack of deposition by the precursor alone, or a window's upper end, is therefore no sign that it's stable. In the other limit, if its carbon can also become graphite with no barrier, which may be too easy, the precursor alone first goes on depositing at 150 °C in rev-vdW-DF2. Only bare C atoms and chains become graphite, so any other fragments can jam the face, and delay that by over 100 K."}, {"member": "CH3OH", "note": "None up to 923 K in rev-vdW-DF2, r²SCAN+rVV10, optB88-vdW and RPBE. The cycles already deposit from 498 K in rev-vdW-DF2 (solid C), 598 K in r²SCAN+rVV10 (solid C) and 473 K in optB88-vdW (solid C), and only the favouring of that solid keeps this from counting. How much of it would form wasn't calculated. With no Hubbard U, rev-vdW-DF2 forms NiO from its elements with a static energy of -1.50 eV, 40% less in size than r²SCAN+rVV10's -2.51, so it may miss an oxide. The precursor's carbon has no sink in the model's main runs, so any that stays shuts the face, and limits the growth by assumption. A lack of deposition by the precursor alone, or a window's upper end, is therefore no sign that it's stable. In the other limit, if its carbon can also become graphite with no barrier, which may be too easy, the precursor alone first goes on depositing at 150 °C in rev-vdW-DF2. Only bare C atoms and chains become graphite, so any other fragments can jam the face, and delay that by over 100 K."}, {"member": "H2", "note": "With shared crowding, 448 K. The cycles already deposit from 398 K in rev-vdW-DF2 (solid C) and 398 K in r²SCAN+rVV10 (solid C), and only the favouring of that solid keeps this from counting. How much of it would form wasn't calculated. At 200 °C rev-vdW-DF2 favours solid C after Ni(CH2CHCH2)2, by 1.19 eV an atom. The model keeps such atoms on top, for another dose to remove, so a real film may be less pure, or that solid. The precursor's carbon has no sink in the model's main runs, so any that stays shuts the face, and limits the growth by assumption. A lack of deposition by the precursor alone, or a window's upper end, is therefore no sign that it's stable. In the other limit, if its carbon can also become graphite with no barrier, which may be too easy, the precursor alone first goes on depositing at 150 °C in rev-vdW-DF2. Only bare C atoms and chains become graphite, so any other fragments can jam the face, and delay that by over 100 K.", "rev-vdW-DF2": 423.0, "r²SCAN+rVV10": 448.0, "optB88-vdW": 423.0, "RPBE": 873.0}, {"member": "H2O", "note": "None up to 923 K in optB88-vdW. With shared crowding, none. The cycles already deposit from 473 K in rev-vdW-DF2 (solid C), 473 K in r²SCAN+rVV10 (solid C) and 448 K in optB88-vdW (solid C), and only the favouring of that solid keeps this from counting. How much of it would form wasn't calculated. At 250 °C rev-vdW-DF2 favours solid C after Ni(CH2CHCH2)2, by 1.19 eV an atom. The model keeps such atoms on top, for another dose to remove, so a real film may be less pure, or that solid. With no Hubbard U, rev-vdW-DF2 forms NiO from its elements with a static energy of -1.50 eV, 40% less in size than r²SCAN+rVV10's -2.51, so it may miss an oxide. The precursor's carbon has no sink in the model's main runs, so any that stays shuts the face, and limits the growth by assumption. A lack of deposition by the precursor alone, or a window's upper end, is therefore no sign that it's stable. In the other limit, if its carbon can also become graphite with no barrier, which may be too easy, the precursor alone first goes on depositing at 150 °C in rev-vdW-DF2. Only bare C atoms and chains become graphite, so any other fragments can jam the face, and delay that by over 100 K.", "rev-vdW-DF2": 523.0, "r²SCAN+rVV10": 523.0, "RPBE": 848.0}, {"member": "H2O2", "note": "The cycles already deposit from 423 K in rev-vdW-DF2 (solid C), 398 K in r²SCAN+rVV10 (solid C) and 398 K in optB88-vdW (solid C), and only the favouring of that solid keeps this from counting. How much of it would form wasn't calculated. At 250 °C rev-vdW-DF2 favours solid C after Ni(CH2CHCH2)2, by 1.19 eV an atom. The model keeps such atoms on top, for another dose to remove, so a real film may be less pure, or that solid. With no Hubbard U, rev-vdW-DF2 forms NiO from its elements with a static energy of -1.50 eV, 40% less in size than r²SCAN+rVV10's -2.51, so it may miss an oxide. The precursor's carbon has no sink in the model's main runs, so any that stays shuts the face, and limits the growth by assumption. A lack of deposition by the precursor alone, or a window's upper end, is therefore no sign that it's stable. In the other limit, if its carbon can also become graphite with no barrier, which may be too easy, the precursor alone first goes on depositing at 150 °C in rev-vdW-DF2. Only bare C atoms and chains become graphite, so any other fragments can jam the face, and delay that by over 100 K.", "rev-vdW-DF2": 498.0, "r²SCAN+rVV10": 548.0, "optB88-vdW": 473.0, "RPBE": 873.0}, {"member": "HCHO", "note": "None up to 923 K in rev-vdW-DF2, r²SCAN+rVV10 and optB88-vdW. The cycles already deposit from 473 K in rev-vdW-DF2 (solid C), 523 K in r²SCAN+rVV10 (solid C) and 448 K in optB88-vdW (solid C), and only the favouring of that solid keeps this from counting. How much of it would form wasn't calculated. With no Hubbard U, rev-vdW-DF2 forms NiO from its elements with a static energy of -1.50 eV, 40% less in size than r²SCAN+rVV10's -2.51, so it may miss an oxide. The precursor's carbon has no sink in the model's main runs, so any that stays shuts the face, and limits the growth by assumption. A lack of deposition by the precursor alone, or a window's upper end, is therefore no sign that it's stable. In the other limit, if its carbon can also become graphite with no barrier, which may be too easy, the precursor alone first goes on depositing at 150 °C in rev-vdW-DF2. Only bare C atoms and chains become graphite, so any other fragments can jam the face, and delay that by over 100 K.", "RPBE": 873.0}, {"member": "HCOOH", "note": "None up to 923 K in rev-vdW-DF2, r²SCAN+rVV10 and optB88-vdW. The cycles already deposit from 498 K in rev-vdW-DF2 (solid C), 498 K in r²SCAN+rVV10 (solid C) and 448 K in optB88-vdW (solid C), and only the favouring of that solid keeps this from counting. How much of it would form wasn't calculated. With no Hubbard U, rev-vdW-DF2 forms NiO from its elements with a static energy of -1.50 eV, 40% less in size than r²SCAN+rVV10's -2.51, so it may miss an oxide. The precursor's carbon has no sink in the model's main runs, so any that stays shuts the face, and limits the growth by assumption. A lack of deposition by the precursor alone, or a window's upper end, is therefore no sign that it's stable. In the other limit, if its carbon can also become graphite with no barrier, which may be too easy, the precursor alone first goes on depositing at 150 °C in rev-vdW-DF2. Only bare C atoms and chains become graphite, so any other fragments can jam the face, and delay that by over 100 K.", "RPBE": 848.0}, {"member": "HI and then H2", "note": "None up to 923 K in RPBE. With shared crowding, 498 K. The cycles already deposit from 398 K in rev-vdW-DF2 (solid C) and 373 K in r²SCAN+rVV10 (solid C), and only the favouring of that solid keeps this from counting. How much of it would form wasn't calculated. At 200 °C rev-vdW-DF2 favours solid C after Ni(CH2CHCH2)2, by 1.19 eV an atom; and C after HI, by 0.62 eV an atom. The model keeps such atoms on top, for another dose to remove, so a real film may be less pure, or that solid. The precursor's carbon has no sink in the model's main runs, so any that stays shuts the face, and limits the growth by assumption. A lack of deposition by the precursor alone, or a window's upper end, is therefore no sign that it's stable. In the other limit, if its carbon can also become graphite with no barrier, which may be too easy, the precursor alone first goes on depositing at 150 °C in rev-vdW-DF2. Only bare C atoms and chains become graphite, so any other fragments can jam the face, and delay that by over 100 K. Up to 400 °C the film is etched as NiI2 in only some functionals (175 to 400 °C in RPBE), so that may be their error. At 175 °C that gas's vapour pressure is about 1e-7 Pa in rev-vdW-DF2, 1e-11 Pa in r²SCAN+rVV10, 1e-8 Pa in optB88-vdW and 1e8 Pa in RPBE.", "rev-vdW-DF2": 423.0, "r²SCAN+rVV10": 448.0, "optB88-vdW": 423.0}, {"member": "N2H4", "note": "None up to 923 K in rev-vdW-DF2 and optB88-vdW. The cycles already deposit from 498 K in rev-vdW-DF2 (solid C), 523 K in r²SCAN+rVV10 (solid C) and 473 K in optB88-vdW (solid C), and only the favouring of that solid keeps this from counting. How much of it would form wasn't calculated. The precursor's carbon has no sink in the model's main runs, so any that stays shuts the face, and limits the growth by assumption. A lack of deposition by the precursor alone, or a window's upper end, is therefore no sign that it's stable. In the other limit, if its carbon can also become graphite with no barrier, which may be too easy, the precursor alone first goes on depositing at 150 °C in rev-vdW-DF2. Only bare C atoms and chains become graphite, so any other fragments can jam the face, and delay that by over 100 K. Near or below the simulated amounts of N*, DFT's layers rebuild the face or react, so their saturation is unsure, and a real face may go on reacting.", "r²SCAN+rVV10": 573.0, "RPBE": 873.0}, {"member": "N2O", "note": "None up to 923 K in optB88-vdW. With shared crowding, none. The cycles already deposit from 423 K in rev-vdW-DF2 (solid C), 423 K in r²SCAN+rVV10 (solid C) and 423 K in optB88-vdW (solid C), and only the favouring of that solid keeps this from counting. How much of it would form wasn't calculated. At 250 °C rev-vdW-DF2 favours solid C after Ni(CH2CHCH2)2, by 1.19 eV an atom; and Ni3N (which is unstable to its elements at 300 °C, and so stands for an impure film) after N2O, by 0.09 eV an atom. The model keeps such atoms on top, for another dose to remove, so a real film may be less pure, or that solid. With no Hubbard U, rev-vdW-DF2 forms NiO from its elements with a static energy of -1.50 eV, 40% less in size than r²SCAN+rVV10's -2.51, so it may miss an oxide. The precursor's carbon has no sink in the model's main runs, so any that stays shuts the face, and limits the growth by assumption. A lack of deposition by the precursor alone, or a window's upper end, is therefore no sign that it's stable. In the other limit, if its carbon can also become graphite with no barrier, which may be too easy, the precursor alone first goes on depositing at 150 °C in rev-vdW-DF2. Only bare C atoms and chains become graphite, so any other fragments can jam the face, and delay that by over 100 K.", "rev-vdW-DF2": 523.0, "r²SCAN+rVV10": 523.0, "RPBE": 848.0}, {"member": "NH3", "note": "None up to 923 K in rev-vdW-DF2, optB88-vdW and RPBE. The cycles already deposit from 498 K in rev-vdW-DF2 (solid C), 548 K in r²SCAN+rVV10 (solid C) and 473 K in optB88-vdW (solid C), and only the favouring of that solid keeps this from counting. How much of it would form wasn't calculated. The precursor's carbon has no sink in the model's main runs, so any that stays shuts the face, and limits the growth by assumption. A lack of deposition by the precursor alone, or a window's upper end, is therefore no sign that it's stable. In the other limit, if its carbon can also become graphite with no barrier, which may be too easy, the precursor alone first goes on depositing at 150 °C in rev-vdW-DF2. Only bare C atoms and chains become graphite, so any other fragments can jam the face, and delay that by over 100 K. Near or below the simulated amounts of N*, DFT's layers rebuild the face or react, so their saturation is unsure, and a real face may go on reacting.", "r²SCAN+rVV10": 598.0}, {"member": "NH3 and then H2", "note": "With shared crowding, 448 K. The cycles already deposit from 398 K in rev-vdW-DF2 (solid C) and 398 K in r²SCAN+rVV10 (solid C), and only the favouring of that solid keeps this from counting. How much of it would form wasn't calculated. At 200 °C rev-vdW-DF2 favours solid C after Ni(CH2CHCH2)2, by 1.19 eV an atom; and C after NH3, by 1.11 eV an atom. The model keeps such atoms on top, for another dose to remove, so a real film may be less pure, or that solid. The precursor's carbon has no sink in the model's main runs, so any that stays shuts the face, and limits the growth by assumption. A lack of deposition by the precursor alone, or a window's upper end, is therefore no sign that it's stable. In the other limit, if its carbon can also become graphite with no barrier, which may be too easy, the precursor alone first goes on depositing at 150 °C in rev-vdW-DF2. Only bare C atoms and chains become graphite, so any other fragments can jam the face, and delay that by over 100 K. Near or below the simulated amounts of N*, DFT's layers rebuild the face or react, so their saturation is unsure, and a real face may go on reacting.", "rev-vdW-DF2": 423.0, "r²SCAN+rVV10": 448.0, "optB88-vdW": 423.0, "RPBE": 873.0}, {"member": "O2", "note": "None up to 923 K in RPBE. With shared crowding, none. The cycles already deposit from 448 K in r²SCAN+rVV10 (solid NiO), and only the favouring of that solid keeps this from counting. How much of it would form wasn't calculated. At 200 °C rev-vdW-DF2 favours solid C after Ni(CH2CHCH2)2, by 1.19 eV an atom; and NiO after O2, by 0.46 eV an atom. The model keeps such atoms on top, for another dose to remove, so a real film may be less pure, or that solid. With O2 or O3 alone, all 12 checked published processes of Co, Cu, Ni and W gave oxides, which can't grow in these cycles, so the growth of metallic Ni is probably false. With no Hubbard U, rev-vdW-DF2 forms NiO from its elements with a static energy of -1.50 eV, 40% less in size than r²SCAN+rVV10's -2.51, so it may miss an oxide. The precursor's carbon has no sink in the model's main runs, so any that stays shuts the face, and limits the growth by assumption. A lack of deposition by the precursor alone, or a window's upper end, is therefore no sign that it's stable. In the other limit, if its carbon can also become graphite with no barrier, which may be too easy, the precursor alone first goes on depositing at 150 °C in rev-vdW-DF2. Only bare C atoms and chains become graphite, so any other fragments can jam the face, and delay that by over 100 K. NiO leaves as fast as its vapour pressure in the model allows at 550 to 650 °C in RPBE. That rate is an upper bound, and the pressure can be several powers of ten off, so any etching, onset or end of growth there is unsure. Near or below the simulated amounts of O*, DFT's layers rebuild the face or react, so their saturation is unsure, and a real face may go on reacting.", "rev-vdW-DF2": 423.0, "r²SCAN+rVV10": 498.0, "optB88-vdW": 423.0}, {"member": "O2 and then CH3OH", "note": "None up to 923 K in RPBE. With shared crowding, none. The cycles already deposit from 373 K in r²SCAN+rVV10 (solid NiO), and only the favouring of that solid keeps this from counting. How much of it would form wasn't calculated. At 200 °C rev-vdW-DF2 favours solid C after Ni(CH2CHCH2)2, by 1.19 eV an atom; and NiO after O2, by 0.46 eV an atom; and C after CH3OH, by 0.51 eV an atom. The model keeps such atoms on top, for another dose to remove, so a real film may be less pure, or that solid. With no Hubbard U, rev-vdW-DF2 forms NiO from its elements with a static energy of -1.50 eV, 40% less in size than r²SCAN+rVV10's -2.51, so it may miss an oxide. The precursor's carbon has no sink in the model's main runs, so any that stays shuts the face, and limits the growth by assumption. A lack of deposition by the precursor alone, or a window's upper end, is therefore no sign that it's stable. In the other limit, if its carbon can also become graphite with no barrier, which may be too easy, the precursor alone first goes on depositing at 150 °C in rev-vdW-DF2. Only bare C atoms and chains become graphite, so any other fragments can jam the face, and delay that by over 100 K. NiO leaves as fast as its vapour pressure in the model allows at 550 to 650 °C in RPBE. That rate is an upper bound, and the pressure can be several powers of ten off, so any etching, onset or end of growth there is unsure. Near or below the simulated amounts of O*, DFT's layers rebuild the face or react, so their saturation is unsure, and a real face may go on reacting.", "rev-vdW-DF2": 398.0, "r²SCAN+rVV10": 423.0, "optB88-vdW": 398.0}, {"member": "O2 and then H2", "note": "None up to 923 K in RPBE. With shared crowding, 423 K. The cycles already deposit from 348 K in r²SCAN+rVV10 (solid NiO), and only the favouring of that solid keeps this from counting. How much of it would form wasn't calculated. At 175 °C rev-vdW-DF2 favours solid C after Ni(CH2CHCH2)2, by 1.19 eV an atom; and NiO after O2, by 0.48 eV an atom. The model keeps such atoms on top, for another dose to remove, so a real film may be less pure, or that solid. With no Hubbard U, rev-vdW-DF2 forms NiO from its elements with a static energy of -1.50 eV, 40% less in size than r²SCAN+rVV10's -2.51, so it may miss an oxide. The precursor's carbon has no sink in the model's main runs, so any that stays shuts the face, and limits the growth by assumption. A lack of deposition by the precursor alone, or a window's upper end, is therefore no sign that it's stable. In the other limit, if its carbon can also become graphite with no barrier, which may be too easy, the precursor alone first goes on depositing at 150 °C in rev-vdW-DF2. Only bare C atoms and chains become graphite, so any other fragments can jam the face, and delay that by over 100 K. NiO leaves as fast as its vapour pressure in the model allows at 550 to 650 °C in RPBE. That rate is an upper bound, and the pressure can be several powers of ten off, so any etching, onset or end of growth there is unsure.", "rev-vdW-DF2": 348.0, "r²SCAN+rVV10": 373.0, "optB88-vdW": 373.0}, {"member": "O2 and then NH3", "note": "None up to 923 K in RPBE. With shared crowding, none. The cycles already deposit from 448 K in r²SCAN+rVV10 (solid NiO), and only the favouring of that solid keeps this from counting. How much of it would form wasn't calculated. At 200 °C rev-vdW-DF2 favours solid C after Ni(CH2CHCH2)2, by 1.19 eV an atom; and NiO after O2, by 0.46 eV an atom; and NiO after NH3, by 0.22 eV an atom. The model keeps such atoms on top, for another dose to remove, so a real film may be less pure, or that solid. With no Hubbard U, rev-vdW-DF2 forms NiO from its elements with a static energy of -1.50 eV, 40% less in size than r²SCAN+rVV10's -2.51, so it may miss an oxide. The precursor's carbon has no sink in the model's main runs, so any that stays shuts the face, and limits the growth by assumption. A lack of deposition by the precursor alone, or a window's upper end, is therefore no sign that it's stable. In the other limit, if its carbon can also become graphite with no barrier, which may be too easy, the precursor alone first goes on depositing at 150 °C in rev-vdW-DF2. Only bare C atoms and chains become graphite, so any other fragments can jam the face, and delay that by over 100 K. NiO leaves as fast as its vapour pressure in the model allows at 550 to 650 °C in RPBE. That rate is an upper bound, and the pressure can be several powers of ten off, so any etching, onset or end of growth there is unsure. Near or below the simulated amounts of O*, DFT's layers rebuild the face or react, so their saturation is unsure, and a real face may go on reacting.", "rev-vdW-DF2": 423.0, "r²SCAN+rVV10": 498.0, "optB88-vdW": 423.0}, {"member": "O3", "note": "None up to 923 K in RPBE. With shared crowding, none. The cycles already deposit from 448 K in r²SCAN+rVV10 (solid NiO), and only the favouring of that solid keeps this from counting. How much of it would form wasn't calculated. At 200 °C rev-vdW-DF2 favours solid C after Ni(CH2CHCH2)2, by 1.19 eV an atom; and NiO after O3, by 0.50 eV an atom. The model keeps such atoms on top, for another dose to remove, so a real film may be less pure, or that solid. With O2 or O3 alone, all 12 checked published processes of Co, Cu, Ni and W gave oxides, which can't grow in these cycles, so the growth of metallic Ni is probably false. With no Hubbard U, rev-vdW-DF2 forms NiO from its elements with a static energy of -1.50 eV, 40% less in size than r²SCAN+rVV10's -2.51, so it may miss an oxide. The precursor's carbon has no sink in the model's main runs, so any that stays shuts the face, and limits the growth by assumption. A lack of deposition by the precursor alone, or a window's upper end, is therefore no sign that it's stable. In the other limit, if its carbon can also become graphite with no barrier, which may be too easy, the precursor alone first goes on depositing at 150 °C in rev-vdW-DF2. Only bare C atoms and chains become graphite, so any other fragments can jam the face, and delay that by over 100 K. NiO leaves as fast as its vapour pressure in the model allows at 550 to 650 °C in RPBE. That rate is an upper bound, and the pressure can be several powers of ten off, so any etching, onset or end of growth there is unsure. Near or below the simulated amounts of O*, DFT's layers rebuild the face or react, so their saturation is unsure, and a real face may go on reacting.", "rev-vdW-DF2": 423.0, "r²SCAN+rVV10": 498.0, "optB88-vdW": 423.0}, {"member": "O3 and then H2", "note": "None up to 923 K in RPBE. With shared crowding, 423 K. The cycles already deposit from 348 K in r²SCAN+rVV10 (solid NiO), and only the favouring of that solid keeps this from counting. How much of it would form wasn't calculated. At 175 °C rev-vdW-DF2 favours solid C after Ni(CH2CHCH2)2, by 1.19 eV an atom; and NiO after O3, by 0.52 eV an atom. The model keeps such atoms on top, for another dose to remove, so a real film may be less pure, or that solid. With no Hubbard U, rev-vdW-DF2 forms NiO from its elements with a static energy of -1.50 eV, 40% less in size than r²SCAN+rVV10's -2.51, so it may miss an oxide. The precursor's carbon has no sink in the model's main runs, so any that stays shuts the face, and limits the growth by assumption. A lack of deposition by the precursor alone, or a window's upper end, is therefore no sign that it's stable. In the other limit, if its carbon can also become graphite with no barrier, which may be too easy, the precursor alone first goes on depositing at 150 °C in rev-vdW-DF2. Only bare C atoms and chains become graphite, so any other fragments can jam the face, and delay that by over 100 K. NiO leaves as fast as its vapour pressure in the model allows at 550 to 650 °C in RPBE. That rate is an upper bound, and the pressure can be several powers of ten off, so any etching, onset or end of growth there is unsure.", "rev-vdW-DF2": 348.0, "r²SCAN+rVV10": 373.0, "optB88-vdW": 373.0}, {"member": "chd", "note": "None up to 923 K in rev-vdW-DF2 and optB88-vdW. Perhaps lower in r²SCAN+rVV10. The cycles already deposit from 623 K in rev-vdW-DF2 (solid C) and 648 K in optB88-vdW (solid C), and only the favouring of that solid keeps this from counting. How much of it would form wasn't calculated. The precursor's carbon has no sink in the model's main runs, so any that stays shuts the face, and limits the growth by assumption. A lack of deposition by the precursor alone, or a window's upper end, is therefore no sign that it's stable. In the other limit, if its carbon can also become graphite with no barrier, which may be too easy, the precursor alone first goes on depositing at 150 °C in rev-vdW-DF2. Only bare C atoms and chains become graphite, so any other fragments can jam the face, and delay that by over 100 K. At 225 and 300 to 325 °C in rev-vdW-DF2; 325 °C in r²SCAN+rVV10 the cycles don't settle, but swing, and their mean is given. Such swings need the model's uniform layer, and may not be real.", "r²SCAN+rVV10": 323.0, "RPBE": 873.0}], "agreement": {"margin": 25.0, "all methods but RPBE": {"on_each_member's_sign": {"agree": 13, "disagree": 0}, "on_each_pair's_order": {"agree": 38, "disagree": 0, "too_close_to_tell": 40}}, "all methods": {"on_each_member's_sign": {"agree": 15, "disagree": 0}, "on_each_pair's_order": {"agree": 29, "disagree": 2, "too_close_to_tell": 60}}, "rev-vdW-DF2 against r²SCAN+rVV10": {"on_each_member's_sign": {"agree": 13, "disagree": 0}, "on_each_pair's_order": {"agree": 40, "disagree": 0, "too_close_to_tell": 38}, "mean_difference": -34.6, "mean_absolute_difference_as_percent_of_the_mean_size": 7.4, "mean_absolute_difference_in_changes_between_members_as_percent_of_their_mean_size": 44.0}, "optB88-vdW against r²SCAN+rVV10": {"on_each_member's_sign": {"agree": 11, "disagree": 0}, "on_each_pair's_order": {"agree": 24, "disagree": 0, "too_close_to_tell": 31}, "mean_difference": -38.6, "mean_absolute_difference_as_percent_of_the_mean_size": 8.5, "mean_absolute_difference_in_changes_between_members_as_percent_of_their_mean_size": 54.4}, "RPBE against r²SCAN+rVV10": {"on_each_member's_sign": {"agree": 8, "disagree": 0}, "on_each_pair's_order": {"agree": 0, "disagree": 2, "too_close_to_tell": 26}, "mean_difference": 391.0, "mean_absolute_difference_as_percent_of_the_mean_size": 81.5, "mean_absolute_difference_in_changes_between_members_as_percent_of_their_mean_size": 108.8}}}, {"quantity": "the width of the film's window of self-limited growth up to 400 °C, in K (25 for each temperature in it)", "methods_and_checks": ["Our own mean-field simulations of thermal ALD on one face of the film, every 25 °C from 50 to 650 °C, with rate constants from plane-wave DFT: rev-vdW-DF2's structures and vibrations, and each functional's single points. Doses are 10 Pa of the precursor for 2 s and 100 Pa of each co-reactant for 10 s. optB88-vdW is close kin to rev-vdW-DF2, and RPBE has no dispersion, which can give a molecule a false barrier to landing. The model has only the film's own surface and buries free carbon only where a quantity says so, so it can miss the decomposition that ends a real window. It assumes that by-products never return, so that an uphill cycle can run, that a dose of Si or B limits itself, and that just one layer of a compound film can react in a cycle, and mixes freely. It also assumes that H and a co-reactant's own species don't crowd the precursor's, though in DFT's layers they do. Many windows rest on that, so a note gives rev-vdW-DF2's value with shared crowding where it differs. Each cycle has its own list of steps, whose choice can change a carbon-bearing precursor's growth hundreds of times, and decide whether there is any. A full layer can jam, since a step's products need their whole size in it, which can give a false lack of growth. Growth can be very sensitive to those sizes: making one residue 7% smaller cut one cycle's a hundredfold, and giving fragments that differ only in H their own sizes, in place of one, moved some onsets by over 200 K, in several functionals alike. Growth counts as the film's where it's near its composition, the precursor doesn't go on depositing with its residues, and no one foreign solid stays favoured, with over one atom a nm² of its foreign elements on the face, through all the doses (in unlimited growth, the precursor's) of the last cycle, or of most of the last ones where they swing. One usually is after some dose, so a real film may be impure. Growth doesn't count as self-limited where a longer dose of the precursor, or of a co-reactant with Al or Zn, was found to raise the deposit steeply, to several layers. All four functionals put every checked deposition from a halide, a carbonyl or RuO4 too far uphill, by about half of its enthalpy's mean size, so a lack of growth, or etching, may be false even where they agree. This model missed our pass mark against published processes (70% of each outcome right, and temperatures within 50 K, better than guessing their median and 75% in order). So did an earlier version, whose cases guided its changes. It ran at its own doses, on flat faces, and is fitted to no case, but wasn't built blind to any. Growth counted, self-limited or not, at any temperature that the paper tried, unless one foreign solid stayed favoured. The figures are rev-vdW-DF2's. Its new cases are too few for a pass. Of 6 processes that grew the metal, it grew it in 3, but all of those are just old cases with one more dose. In 6 that grew an oxide or a nitride, it grew no metal, but nothing else either. For 7 precursors, its temperatures of decomposition were a mean 219 K from the published ones (42% of the absolute temperature; +162 K with its sign), or 120 K (23%; +40 K) if their carbon can become graphite, against 85 K for guessing their median. Many of the published ones are only upper bounds, and one is disputed. On the old cases, which are no test of the changes, it grew the metal in 19 of the 24 that did (RPBE in 4, and rev-vdW-DF2 in 2 if every adsorbate crowds every other), and wrongly in 3 of the 11 that didn't. It was off by 78 K (16%; +58 K) in 18 lowest reported temperatures of growth, against 47 K for guessing, and by 267 K (50%; +255 K) in 8 of decomposition, or 126 K (24%; +37 K) with graphite, against 86 K. Temperatures outside 50 to 650 °C count as those ends, and without graphite 9 of the 15 precursors didn't decompose below 650 °C. Most of the processes that grew the metal burn the ligands of Ru, Rh or Ir, and none confirms the model's growth from a chloride, or of a silicide or an aluminide. The model also missed our pass mark on published processes for Co, Cu, Ni, Pt, W and four nitrides, with no silicide or aluminide among them. They were listed beforehand, but the model was then changed after runs on closely related cycles, and a few weren't calculated. In rev-vdW-DF2 it grew the metal in 13 of 15 that did (7 if every adsorbate crowds every other, and 4 in RPBE), though two of those were only a Cu precursor's own decomposition. The count stayed at 13 until more of nitrogen's steps were added, which made it 14, but that came after these results had been seen, so the gain is no test. It grew the metal in just 2 of 12 more that had been set aside as poorer tests. It grew a conducting nitride in 2 of 10 that did, and only from 450 °C. Of 28 that gave an oxide, another nitride or nothing, it wrongly grew the conductor in 11 (4 with that crowding), and nothing in 14. With O₂ or O₃ as the only co-reactant, all 12 processes of Co, Cu, Ni and W really gave oxides, but it gave the metal in 7. It was off by a mean 122 K (23% of the absolute temperature; +89 K with its sign) in 11 lowest reported temperatures of growth, most of all on the nitrides, against 79 K for guessing their median. In 11 temperatures of decomposition, many only bounds and none on Cu or Ni, it was off by 264 K (51%; +264 K), or 135 K (26%; +84 K) with graphite, against 66 K. Those figures count as 650 °C the 2 that didn't grow below that, and the 7 that didn't decompose (1 with graphite)."], "members": [{"member": "(CH3)2NNH2", "note": "The precursor's carbon has no sink in the model's main runs, so any that stays shuts the face, and limits the growth by assumption. A lack of deposition by the precursor alone, or a window's upper end, is therefore no sign that it's stable. In the other limit, if its carbon can also become graphite with no barrier, which may be too easy, the precursor alone first goes on depositing at 150 °C in rev-vdW-DF2. Only bare C atoms and chains become graphite, so any other fragments can jam the face, and delay that by over 100 K.", "rev-vdW-DF2": 0.0, "r²SCAN+rVV10": 0.0, "optB88-vdW": 0.0, "RPBE": 0.0}, {"member": "(CH3)3CNH2", "note": "The precursor's carbon has no sink in the model's main runs, so any that stays shuts the face, and limits the growth by assumption. A lack of deposition by the precursor alone, or a window's upper end, is therefore no sign that it's stable. In the other limit, if its carbon can also become graphite with no barrier, which may be too easy, the precursor alone first goes on depositing at 150 °C in rev-vdW-DF2. Only bare C atoms and chains become graphite, so any other fragments can jam the face, and delay that by over 100 K.", "rev-vdW-DF2": 0.0, "r²SCAN+rVV10": 0.0, "optB88-vdW": 0.0, "RPBE": 0.0}, {"member": "CH3CH(CH3)OH", "note": "With no Hubbard U, rev-vdW-DF2 forms NiO from its elements with a static energy of -1.50 eV, 40% less in size than r²SCAN+rVV10's -2.51, so it may miss an oxide. The precursor's carbon has no sink in the model's main runs, so any that stays shuts the face, and limits the growth by assumption. A lack of deposition by the precursor alone, or a window's upper end, is therefore no sign that it's stable. In the other limit, if its carbon can also become graphite with no barrier, which may be too easy, the precursor alone first goes on depositing at 150 °C in rev-vdW-DF2. Only bare C atoms and chains become graphite, so any other fragments can jam the face, and delay that by over 100 K.", "rev-vdW-DF2": 0.0, "r²SCAN+rVV10": 0.0, "optB88-vdW": 0.0, "RPBE": 0.0}, {"member": "CH3CH2I and then H2", "note": "With shared crowding, 50 K. The precursor's own deposition leaves 0 K of rev-vdW-DF2's window if its carbon can also become graphite with no barrier. At 200 °C rev-vdW-DF2 favours solid C after Ni(CH2CHCH2)2, by 1.19 eV an atom; and C after CH3CH2I, by 1.13 eV an atom. The model keeps such atoms on top, for another dose to remove, so a real film may be less pure, or that solid. The precursor's carbon has no sink in the model's main runs, so any that stays shuts the face, and limits the growth by assumption. A lack of deposition by the precursor alone, or a window's upper end, is therefore no sign that it's stable. In the other limit, if its carbon can also become graphite with no barrier, which may be too easy, the precursor alone first goes on depositing at 150 °C in rev-vdW-DF2. Only bare C atoms and chains become graphite, so any other fragments can jam the face, and delay that by over 100 K.", "rev-vdW-DF2": 100.0, "r²SCAN+rVV10": 150.0, "optB88-vdW": 75.0, "RPBE": 0.0}, {"member": "CH3CH2OH", "note": "With no Hubbard U, rev-vdW-DF2 forms NiO from its elements with a static energy of -1.50 eV, 40% less in size than r²SCAN+rVV10's -2.51, so it may miss an oxide. The precursor's carbon has no sink in the model's main runs, so any that stays shuts the face, and limits the growth by assumption. A lack of deposition by the precursor alone, or a window's upper end, is therefore no sign that it's stable. In the other limit, if its carbon can also become graphite with no barrier, which may be too easy, the precursor alone first goes on depositing at 150 °C in rev-vdW-DF2. Only bare C atoms and chains become graphite, so any other fragments can jam the face, and delay that by over 100 K.", "rev-vdW-DF2": 0.0, "r²SCAN+rVV10": 0.0, "optB88-vdW": 0.0, "RPBE": 0.0}, {"member": "CH3OH", "note": "With no Hubbard U, rev-vdW-DF2 forms NiO from its elements with a static energy of -1.50 eV, 40% less in size than r²SCAN+rVV10's -2.51, so it may miss an oxide. The precursor's carbon has no sink in the model's main runs, so any that stays shuts the face, and limits the growth by assumption. A lack of deposition by the precursor alone, or a window's upper end, is therefore no sign that it's stable. In the other limit, if its carbon can also become graphite with no barrier, which may be too easy, the precursor alone first goes on depositing at 150 °C in rev-vdW-DF2. Only bare C atoms and chains become graphite, so any other fragments can jam the face, and delay that by over 100 K.", "rev-vdW-DF2": 0.0, "r²SCAN+rVV10": 0.0, "optB88-vdW": 0.0, "RPBE": 0.0}, {"member": "H2", "note": "With shared crowding, 75 K. The precursor's own deposition leaves 0 K of rev-vdW-DF2's window if its carbon can also become graphite with no barrier. At 200 °C rev-vdW-DF2 favours solid C after Ni(CH2CHCH2)2, by 1.19 eV an atom. The model keeps such atoms on top, for another dose to remove, so a real film may be less pure, or that solid. The precursor's carbon has no sink in the model's main runs, so any that stays shuts the face, and limits the growth by assumption. A lack of deposition by the precursor alone, or a window's upper end, is therefore no sign that it's stable. In the other limit, if its carbon can also become graphite with no barrier, which may be too easy, the precursor alone first goes on depositing at 150 °C in rev-vdW-DF2. Only bare C atoms and chains become graphite, so any other fragments can jam the face, and delay that by over 100 K.", "rev-vdW-DF2": 100.0, "r²SCAN+rVV10": 150.0, "optB88-vdW": 75.0, "RPBE": 0.0}, {"member": "H2O", "note": "With no Hubbard U, rev-vdW-DF2 forms NiO from its elements with a static energy of -1.50 eV, 40% less in size than r²SCAN+rVV10's -2.51, so it may miss an oxide. The precursor's carbon has no sink in the model's main runs, so any that stays shuts the face, and limits the growth by assumption. A lack of deposition by the precursor alone, or a window's upper end, is therefore no sign that it's stable. In the other limit, if its carbon can also become graphite with no barrier, which may be too easy, the precursor alone first goes on depositing at 150 °C in rev-vdW-DF2. Only bare C atoms and chains become graphite, so any other fragments can jam the face, and delay that by over 100 K.", "rev-vdW-DF2": 0.0, "r²SCAN+rVV10": 75.0, "optB88-vdW": 0.0, "RPBE": 0.0}, {"member": "H2O2", "note": "The precursor's own deposition leaves 0 K of rev-vdW-DF2's window if its carbon can also become graphite with no barrier. At 250 °C rev-vdW-DF2 favours solid C after Ni(CH2CHCH2)2, by 1.19 eV an atom. The model keeps such atoms on top, for another dose to remove, so a real film may be less pure, or that solid. With no Hubbard U, rev-vdW-DF2 forms NiO from its elements with a static energy of -1.50 eV, 40% less in size than r²SCAN+rVV10's -2.51, so it may miss an oxide. The precursor's carbon has no sink in the model's main runs, so any that stays shuts the face, and limits the growth by assumption. A lack of deposition by the precursor alone, or a window's upper end, is therefore no sign that it's stable. In the other limit, if its carbon can also become graphite with no barrier, which may be too easy, the precursor alone first goes on depositing at 150 °C in rev-vdW-DF2. Only bare C atoms and chains become graphite, so any other fragments can jam the face, and delay that by over 100 K.", "rev-vdW-DF2": 25.0, "r²SCAN+rVV10": 50.0, "optB88-vdW": 25.0, "RPBE": 0.0}, {"member": "HCHO", "note": "With no Hubbard U, rev-vdW-DF2 forms NiO from its elements with a static energy of -1.50 eV, 40% less in size than r²SCAN+rVV10's -2.51, so it may miss an oxide. The precursor's carbon has no sink in the model's main runs, so any that stays shuts the face, and limits the growth by assumption. A lack of deposition by the precursor alone, or a window's upper end, is therefore no sign that it's stable. In the other limit, if its carbon can also become graphite with no barrier, which may be too easy, the precursor alone first goes on depositing at 150 °C in rev-vdW-DF2. Only bare C atoms and chains become graphite, so any other fragments can jam the face, and delay that by over 100 K.", "rev-vdW-DF2": 0.0, "r²SCAN+rVV10": 0.0, "optB88-vdW": 0.0, "RPBE": 0.0}, {"member": "HCOOH", "note": "With no Hubbard U, rev-vdW-DF2 forms NiO from its elements with a static energy of -1.50 eV, 40% less in size than r²SCAN+rVV10's -2.51, so it may miss an oxide. The precursor's carbon has no sink in the model's main runs, so any that stays shuts the face, and limits the growth by assumption. A lack of deposition by the precursor alone, or a window's upper end, is therefore no sign that it's stable. In the other limit, if its carbon can also become graphite with no barrier, which may be too easy, the precursor alone first goes on depositing at 150 °C in rev-vdW-DF2. Only bare C atoms and chains become graphite, so any other fragments can jam the face, and delay that by over 100 K.", "rev-vdW-DF2": 0.0, "r²SCAN+rVV10": 0.0, "optB88-vdW": 0.0, "RPBE": 0.0}, {"member": "HI and then H2", "note": "With shared crowding, 0 K. The precursor's own deposition leaves 0 K of rev-vdW-DF2's window if its carbon can also become graphite with no barrier. At 200 °C rev-vdW-DF2 favours solid C after Ni(CH2CHCH2)2, by 1.19 eV an atom; and C after HI, by 0.62 eV an atom. The model keeps such atoms on top, for another dose to remove, so a real film may be less pure, or that solid. The precursor's carbon has no sink in the model's main runs, so any that stays shuts the face, and limits the growth by assumption. A lack of deposition by the precursor alone, or a window's upper end, is therefore no sign that it's stable. In the other limit, if its carbon can also become graphite with no barrier, which may be too easy, the precursor alone first goes on depositing at 150 °C in rev-vdW-DF2. Only bare C atoms and chains become graphite, so any other fragments can jam the face, and delay that by over 100 K. Up to 400 °C the film is etched as NiI2 in only some functionals (175 to 400 °C in RPBE), so that may be their error. At 175 °C that gas's vapour pressure is about 1e-7 Pa in rev-vdW-DF2, 1e-11 Pa in r²SCAN+rVV10, 1e-8 Pa in optB88-vdW and 1e8 Pa in RPBE.", "rev-vdW-DF2": 100.0, "r²SCAN+rVV10": 150.0, "optB88-vdW": 75.0, "RPBE": 0.0}, {"member": "N2H4", "note": "The precursor's carbon has no sink in the model's main runs, so any that stays shuts the face, and limits the growth by assumption. A lack of deposition by the precursor alone, or a window's upper end, is therefore no sign that it's stable. In the other limit, if its carbon can also become graphite with no barrier, which may be too easy, the precursor alone first goes on depositing at 150 °C in rev-vdW-DF2. Only bare C atoms and chains become graphite, so any other fragments can jam the face, and delay that by over 100 K. Near or below the simulated amounts of N*, DFT's layers rebuild the face or react, so their saturation is unsure, and a real face may go on reacting.", "rev-vdW-DF2": 0.0, "r²SCAN+rVV10": 25.0, "optB88-vdW": 0.0, "RPBE": 0.0}, {"member": "N2O", "note": "With no Hubbard U, rev-vdW-DF2 forms NiO from its elements with a static energy of -1.50 eV, 40% less in size than r²SCAN+rVV10's -2.51, so it may miss an oxide. The precursor's carbon has no sink in the model's main runs, so any that stays shuts the face, and limits the growth by assumption. A lack of deposition by the precursor alone, or a window's upper end, is therefore no sign that it's stable. In the other limit, if its carbon can also become graphite with no barrier, which may be too easy, the precursor alone first goes on depositing at 150 °C in rev-vdW-DF2. Only bare C atoms and chains become graphite, so any other fragments can jam the face, and delay that by over 100 K.", "rev-vdW-DF2": 0.0, "r²SCAN+rVV10": 75.0, "optB88-vdW": 0.0, "RPBE": 0.0}, {"member": "NH3", "note": "The precursor's carbon has no sink in the model's main runs, so any that stays shuts the face, and limits the growth by assumption. A lack of deposition by the precursor alone, or a window's upper end, is therefore no sign that it's stable. In the other limit, if its carbon can also become graphite with no barrier, which may be too easy, the precursor alone first goes on depositing at 150 °C in rev-vdW-DF2. Only bare C atoms and chains become graphite, so any other fragments can jam the face, and delay that by over 100 K. Near or below the simulated amounts of N*, DFT's layers rebuild the face or react, so their saturation is unsure, and a real face may go on reacting.", "rev-vdW-DF2": 0.0, "r²SCAN+rVV10": 0.0, "optB88-vdW": 0.0, "RPBE": 0.0}, {"member": "NH3 and then H2", "note": "With shared crowding, 75 K. The precursor's own deposition leaves 0 K of rev-vdW-DF2's window if its carbon can also become graphite with no barrier. At 200 °C rev-vdW-DF2 favours solid C after Ni(CH2CHCH2)2, by 1.19 eV an atom; and C after NH3, by 1.11 eV an atom. The model keeps such atoms on top, for another dose to remove, so a real film may be less pure, or that solid. The precursor's carbon has no sink in the model's main runs, so any that stays shuts the face, and limits the growth by assumption. A lack of deposition by the precursor alone, or a window's upper end, is therefore no sign that it's stable. In the other limit, if its carbon can also become graphite with no barrier, which may be too easy, the precursor alone first goes on depositing at 150 °C in rev-vdW-DF2. Only bare C atoms and chains become graphite, so any other fragments can jam the face, and delay that by over 100 K. Near or below the simulated amounts of N*, DFT's layers rebuild the face or react, so their saturation is unsure, and a real face may go on reacting.", "rev-vdW-DF2": 100.0, "r²SCAN+rVV10": 150.0, "optB88-vdW": 75.0, "RPBE": 0.0}, {"member": "O2", "note": "With shared crowding, 0 K. The precursor's own deposition leaves 0 K of rev-vdW-DF2's window if its carbon can also become graphite with no barrier. At 200 °C rev-vdW-DF2 favours solid C after Ni(CH2CHCH2)2, by 1.19 eV an atom; and NiO after O2, by 0.46 eV an atom. The model keeps such atoms on top, for another dose to remove, so a real film may be less pure, or that solid. With O2 or O3 alone, all 12 checked published processes of Co, Cu, Ni and W gave oxides, which can't grow in these cycles, so the growth of metallic Ni is probably false. With no Hubbard U, rev-vdW-DF2 forms NiO from its elements with a static energy of -1.50 eV, 40% less in size than r²SCAN+rVV10's -2.51, so it may miss an oxide. The precursor's carbon has no sink in the model's main runs, so any that stays shuts the face, and limits the growth by assumption. A lack of deposition by the precursor alone, or a window's upper end, is therefore no sign that it's stable. In the other limit, if its carbon can also become graphite with no barrier, which may be too easy, the precursor alone first goes on depositing at 150 °C in rev-vdW-DF2. Only bare C atoms and chains become graphite, so any other fragments can jam the face, and delay that by over 100 K. NiO leaves as fast as its vapour pressure in the model allows at 550 to 650 °C in RPBE. That rate is an upper bound, and the pressure can be several powers of ten off, so any etching, onset or end of growth there is unsure. Near or below the simulated amounts of O*, DFT's layers rebuild the face or react, so their saturation is unsure, and a real face may go on reacting.", "rev-vdW-DF2": 125.0, "r²SCAN+rVV10": 100.0, "optB88-vdW": 75.0, "RPBE": 0.0}, {"member": "O2 and then CH3OH", "note": "With shared crowding, 0 K. The precursor's own deposition leaves 25 K of rev-vdW-DF2's window if its carbon can also become graphite with no barrier. At 200 °C rev-vdW-DF2 favours solid C after Ni(CH2CHCH2)2, by 1.19 eV an atom; and NiO after O2, by 0.46 eV an atom; and C after CH3OH, by 0.51 eV an atom. The model keeps such atoms on top, for another dose to remove, so a real film may be less pure, or that solid. With no Hubbard U, rev-vdW-DF2 forms NiO from its elements with a static energy of -1.50 eV, 40% less in size than r²SCAN+rVV10's -2.51, so it may miss an oxide. The precursor's carbon has no sink in the model's main runs, so any that stays shuts the face, and limits the growth by assumption. A lack of deposition by the precursor alone, or a window's upper end, is therefore no sign that it's stable. In the other limit, if its carbon can also become graphite with no barrier, which may be too easy, the precursor alone first goes on depositing at 150 °C in rev-vdW-DF2. Only bare C atoms and chains become graphite, so any other fragments can jam the face, and delay that by over 100 K. NiO leaves as fast as its vapour pressure in the model allows at 550 to 650 °C in RPBE. That rate is an upper bound, and the pressure can be several powers of ten off, so any etching, onset or end of growth there is unsure. Near or below the simulated amounts of O*, DFT's layers rebuild the face or react, so their saturation is unsure, and a real face may go on reacting.", "rev-vdW-DF2": 125.0, "r²SCAN+rVV10": 175.0, "optB88-vdW": 100.0, "RPBE": 0.0}, {"member": "O2 and then H2", "note": "With shared crowding, 100 K. The precursor's own deposition leaves 75 K of rev-vdW-DF2's window if its carbon can also become graphite with no barrier. At 175 °C rev-vdW-DF2 favours solid C after Ni(CH2CHCH2)2, by 1.19 eV an atom; and NiO after O2, by 0.48 eV an atom. The model keeps such atoms on top, for another dose to remove, so a real film may be less pure, or that solid. With no Hubbard U, rev-vdW-DF2 forms NiO from its elements with a static energy of -1.50 eV, 40% less in size than r²SCAN+rVV10's -2.51, so it may miss an oxide. The precursor's carbon has no sink in the model's main runs, so any that stays shuts the face, and limits the growth by assumption. A lack of deposition by the precursor alone, or a window's upper end, is therefore no sign that it's stable. In the other limit, if its carbon can also become graphite with no barrier, which may be too easy, the precursor alone first goes on depositing at 150 °C in rev-vdW-DF2. Only bare C atoms and chains become graphite, so any other fragments can jam the face, and delay that by over 100 K. NiO leaves as fast as its vapour pressure in the model allows at 550 to 650 °C in RPBE. That rate is an upper bound, and the pressure can be several powers of ten off, so any etching, onset or end of growth there is unsure.", "rev-vdW-DF2": 175.0, "r²SCAN+rVV10": 225.0, "optB88-vdW": 125.0, "RPBE": 0.0}, {"member": "O2 and then NH3", "note": "With shared crowding, 0 K. The precursor's own deposition leaves 0 K of rev-vdW-DF2's window if its carbon can also become graphite with no barrier. At 200 °C rev-vdW-DF2 favours solid C after Ni(CH2CHCH2)2, by 1.19 eV an atom; and NiO after O2, by 0.46 eV an atom; and NiO after NH3, by 0.22 eV an atom. The model keeps such atoms on top, for another dose to remove, so a real film may be less pure, or that solid. With no Hubbard U, rev-vdW-DF2 forms NiO from its elements with a static energy of -1.50 eV, 40% less in size than r²SCAN+rVV10's -2.51, so it may miss an oxide. The precursor's carbon has no sink in the model's main runs, so any that stays shuts the face, and limits the growth by assumption. A lack of deposition by the precursor alone, or a window's upper end, is therefore no sign that it's stable. In the other limit, if its carbon can also become graphite with no barrier, which may be too easy, the precursor alone first goes on depositing at 150 °C in rev-vdW-DF2. Only bare C atoms and chains become graphite, so any other fragments can jam the face, and delay that by over 100 K. NiO leaves as fast as its vapour pressure in the model allows at 550 to 650 °C in RPBE. That rate is an upper bound, and the pressure can be several powers of ten off, so any etching, onset or end of growth there is unsure. Near or below the simulated amounts of O*, DFT's layers rebuild the face or react, so their saturation is unsure, and a real face may go on reacting.", "rev-vdW-DF2": 125.0, "r²SCAN+rVV10": 100.0, "optB88-vdW": 75.0, "RPBE": 0.0}, {"member": "O3", "note": "With shared crowding, 0 K. The precursor's own deposition leaves 0 K of rev-vdW-DF2's window if its carbon can also become graphite with no barrier. At 200 °C rev-vdW-DF2 favours solid C after Ni(CH2CHCH2)2, by 1.19 eV an atom; and NiO after O3, by 0.50 eV an atom. The model keeps such atoms on top, for another dose to remove, so a real film may be less pure, or that solid. With O2 or O3 alone, all 12 checked published processes of Co, Cu, Ni and W gave oxides, which can't grow in these cycles, so the growth of metallic Ni is probably false. With no Hubbard U, rev-vdW-DF2 forms NiO from its elements with a static energy of -1.50 eV, 40% less in size than r²SCAN+rVV10's -2.51, so it may miss an oxide. The precursor's carbon has no sink in the model's main runs, so any that stays shuts the face, and limits the growth by assumption. A lack of deposition by the precursor alone, or a window's upper end, is therefore no sign that it's stable. In the other limit, if its carbon can also become graphite with no barrier, which may be too easy, the precursor alone first goes on depositing at 150 °C in rev-vdW-DF2. Only bare C atoms and chains become graphite, so any other fragments can jam the face, and delay that by over 100 K. NiO leaves as fast as its vapour pressure in the model allows at 550 to 650 °C in RPBE. That rate is an upper bound, and the pressure can be several powers of ten off, so any etching, onset or end of growth there is unsure. Near or below the simulated amounts of O*, DFT's layers rebuild the face or react, so their saturation is unsure, and a real face may go on reacting.", "rev-vdW-DF2": 125.0, "r²SCAN+rVV10": 100.0, "optB88-vdW": 75.0, "RPBE": 0.0}, {"member": "O3 and then H2", "note": "With shared crowding, 100 K. The precursor's own deposition leaves 75 K of rev-vdW-DF2's window if its carbon can also become graphite with no barrier. At 175 °C rev-vdW-DF2 favours solid C after Ni(CH2CHCH2)2, by 1.19 eV an atom; and NiO after O3, by 0.52 eV an atom. The model keeps such atoms on top, for another dose to remove, so a real film may be less pure, or that solid. With no Hubbard U, rev-vdW-DF2 forms NiO from its elements with a static energy of -1.50 eV, 40% less in size than r²SCAN+rVV10's -2.51, so it may miss an oxide. The precursor's carbon has no sink in the model's main runs, so any that stays shuts the face, and limits the growth by assumption. A lack of deposition by the precursor alone, or a window's upper end, is therefore no sign that it's stable. In the other limit, if its carbon can also become graphite with no barrier, which may be too easy, the precursor alone first goes on depositing at 150 °C in rev-vdW-DF2. Only bare C atoms and chains become graphite, so any other fragments can jam the face, and delay that by over 100 K. NiO leaves as fast as its vapour pressure in the model allows at 550 to 650 °C in RPBE. That rate is an upper bound, and the pressure can be several powers of ten off, so any etching, onset or end of growth there is unsure.", "rev-vdW-DF2": 175.0, "r²SCAN+rVV10": 225.0, "optB88-vdW": 125.0, "RPBE": 0.0}, {"member": "chd", "note": "The precursor's carbon has no sink in the model's main runs, so any that stays shuts the face, and limits the growth by assumption. A lack of deposition by the precursor alone, or a window's upper end, is therefore no sign that it's stable. In the other limit, if its carbon can also become graphite with no barrier, which may be too easy, the precursor alone first goes on depositing at 150 °C in rev-vdW-DF2. Only bare C atoms and chains become graphite, so any other fragments can jam the face, and delay that by over 100 K. At 225 and 300 to 325 °C in rev-vdW-DF2; 325 °C in r²SCAN+rVV10 the cycles don't settle, but swing, and their mean is given. Such swings need the model's uniform layer, and may not be real.", "rev-vdW-DF2": 0.0, "r²SCAN+rVV10": 25.0, "optB88-vdW": 0.0, "RPBE": 0.0}], "agreement": {"margin": 25.0, "all methods but RPBE": {"on_each_member's_sign": {"agree": 10, "disagree": 0, "too_close_to_tell": 13}, "on_each_pair's_order": {"agree": 138, "disagree": 0, "too_close_to_tell": 115}}, "all methods": {"on_each_member's_sign": {"agree": 0, "disagree": 0, "too_close_to_tell": 23}, "on_each_pair's_order": {"agree": 0, "disagree": 0, "too_close_to_tell": 253}}, "r²SCAN+rVV10 against rev-vdW-DF2": {"on_each_member's_sign": {"agree": 10, "disagree": 0, "too_close_to_tell": 13}, "on_each_pair's_order": {"agree": 140, "disagree": 0, "too_close_to_tell": 113}, "mean_difference": 21.7, "mean_absolute_difference_as_percent_of_the_mean_size": 51.0, "mean_absolute_difference_in_changes_between_members_as_percent_of_their_mean_size": 50.8}, "optB88-vdW against rev-vdW-DF2": {"on_each_member's_sign": {"agree": 10, "disagree": 0, "too_close_to_tell": 13}, "on_each_pair's_order": {"agree": 144, "disagree": 0, "too_close_to_tell": 109}, "mean_difference": -16.3, "mean_absolute_difference_as_percent_of_the_mean_size": 29.4, "mean_absolute_difference_in_changes_between_members_as_percent_of_their_mean_size": 31.1}, "RPBE against rev-vdW-DF2": {"on_each_member's_sign": {"agree": 0, "disagree": 0, "too_close_to_tell": 23}, "on_each_pair's_order": {"agree": 0, "disagree": 0, "too_close_to_tell": 253}, "mean_difference": -55.4, "mean_absolute_difference_as_percent_of_the_mean_size": 100.0, "mean_absolute_difference_in_changes_between_members_as_percent_of_their_mean_size": 100.0}}}]}